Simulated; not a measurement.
{"formula": "Fr2KGdAt6", "space_group": "Fm-3m", "property": "magnetic ground state among collinear orders", "method": {"name": "r²SCAN+rVV10", "program": "dft", "known_error": "On compounds whose moments are Gd's in our tests, it told rightly whether a magnet has a net moment or is an antiferromagnet in 74 of 88, and gave a net moment to 14 of the 68 antiferromagnets."}, "notes": ["The moments are spins alone, and a site's is that within a sphere whose radius is about 0.4 of its atom's shortest bond.", "The values with spin–orbit coupling rest on a further run, with no atom moved and the spins started along c. All the others leave it out.", "Nearly all the compounds of At and Fr from which the hull is built are copies of like elements' compounds, so a missing competing phase is likelier than usual.", "Spin–orbit coupling, left out unless a result names it, is strong in At. In our r²SCAN tests it raised four astatides' formation energies by 0.2 eV per At atom, lowered KAtF₄'s by as much, and narrowed the astatides' gaps by up to 0.9 eV.", "The gap in r²SCAN+rVV10 is typically 20 to 30% too narrow, by our tests.", "With spin–orbit coupling a gap in r²SCAN+rVV10 is usually too narrow, so it needn't be nearer the real one than the gap without."], "caution": "Some of these results are doubtful; see the notes after them.", "values": {"magnetic_order": "ferromagnetic", "kind_of_order_is_decided_in_this_method": false, "net_moment_μB_per_formula_unit": 7.0, "magnetisation_T": 0.15, "site_moments_μB": {"Gd": 7.01}, "with_spin_orbit": {"sizes_of_spin_moments_μB": {"Gd": 6.99}, "net_spin_moment_μB_per_formula_unit": 6.99}, "without_it_on_the_same_k_points": {"sizes_of_spin_moments_μB": {"Gd": 7.01}, "net_spin_moment_μB_per_formula_unit": 7.0}, "list_of_orders": [{"order": "spins opposed in 2/3 of the Gd–Gd pairs at 9.11 Å", "energy_meV_per_magnetic_atom": -0.2}, {"order": "parallel spins", "energy_meV_per_magnetic_atom": 0}, {"order": "spins opposed in half of the Gd–Gd pairs at 9.11 Å", "energy_meV_per_magnetic_atom": 0.0}]}, "structure": {"cell": {"a": 12.882}, "sites": [["Fr", "8c", 0.25, 0.25, 0.25], ["K", "4a", 0, 0, 0], ["Gd", "4b", 0.5, 0.5, 0.5], ["At", "24e", 0.259, 0, 0]], "relaxed_in": "r²SCAN+rVV10", "starting_structure": "a guess, made by putting other elements into another crystal's structure, with its cell estimated from like compounds, by learned potentials and a fit to DFT's volumes"}, "ground_state": {"method": "r²SCAN+rVV10", "program": "dft", "energy_above_hull_meV_per_atom": 45}, "notes_on_the_results": {"notes": ["By their coarse meshes of k-points, the list's energies can be several meV off.", "The magnetic order is undecided, since the lowest states are too close to rank with confidence. One of them has opposed spins and no net moment, and the values are for another. The spins lie 9.1 Å or more apart and hardly couple, so they would be paramagnetic at all but the lowest temperatures.", "No state is clearly lower than this one, of those found from three collinear starts. The list's distances and energies, per Gd, are from rougher runs with fewer k-points, on the structure relaxed from parallel spins. With the full k-points, and relaxed only where that promised a gain, the best other state lies 0.1 meV per Gd lower. That is so slight that parallel spins are shown by convention."]}}